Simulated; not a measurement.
{"film": "amorphous Ga–Zn oxide (Ga:Zn = 1:1)", "defect": "an oxygen vacancy", "series": "Oxygen vacancies in amorphous Ga–Zn oxide (Ga:Zn = 1:1), from site to site", "method": "Plane-wave PAW DFT in our DFT code, at the one k-point (¼, ¼, ¼) and at the film's own fixed lattice. r²SCAN found the structures, with the middle of a smooth cutoff at 330 eV in the searches and then at 540 eV. HSE06, DD-PBE0 and HISS are single points at those structures, at 510 eV. DD-PBE0 has 1/ε∞ = 0.306 of exact exchange, by the film's calculated ε∞, and HISS is a double range-separated hybrid. An even number of electrons was relaxed without spin, and then tested for a lower magnetic state in r²SCAN, but in the hybrids only at saddles with a narrow gap. \"HSE06, relaxed\" is no single point, but has each structure converged again in HSE06. At each charge DFT relaxed starting structures about the site, and for a full shell that stayed there a learned potential proposed more. The lowest form at the site was taken, which needn't be the lowest in the cell. Where hops were searched, it then settled, step by step, into any lower minimum that it reaches with its electrons kept, either over less than 0.2 eV or, if that minimum is no hop away, by a way no higher than its lowest hop. Values are for the settled form unless they say otherwise. A vacancy lies at that O site of the perfect film which is left over when all O are matched to those by the least movement, so it can move while trapped electrons stay on some of the same metals. An ionised one often settles at another site, and its main level then includes that move. Annealing, which wasn't done, would let an ionised one find lower sites and the glass close up further about it, and so raise its levels. A hop moves an O or H by over 1.5 Å to another site, or changes what an H is bonded to. It keeps any trapped electrons at every minimum and saddle on its way, and in r²SCAN has a barrier back of at least 0.15 eV. Its barrier is r²SCAN's highest saddle over the start, with no zero-point energy or correction for images. Where it has several, those within 0.1 eV of that one were tested too, and some lower ones, as where its prefactor is large. Its rate adds the waiting time over any of them that lengthens the wait by a quarter or more in some method. An untested one may still be the slowest. A rate is along that one way, and counts no time in any minimum but the start. A hop's end may fall further. A single hop may be undone, so these aren't the activation energies of diffusion. Climbing-image nudged elastic bands (NEBs) ran towards the likeliest neighbouring minima. A saddle was sought at each hump, and any that converged was relaxed down both sides, until saddles, or NEBs with no hump, joined the two ends, or a few rounds had run. The lowest hops found are given, with each sort of end in turn. Rates are from harmonic transition-state theory with quantum modes and no thermal expansion, times Skodje and Truhlar's tunnelling factor for a parabolic barrier. A prefactor is one saddle's rate divided by exp(−barrier/kT), so it includes the zero-point energy, which the barrier leaves out. Every method's rate has r²SCAN's prefactor, in which any other mode within 15 cm⁻¹ of zero counts as 15. The modes are the whole cell's, at the lower cutoff. Structures and charges are r²SCAN's. In, Ga and Zn count as bonded to O within 2.65, 2.35 and 2.5 Å, and to H within 2.45, 2.2 and 2.25. A bond to O is broken or made if it passes that by 0.15 Å on both sides. Coordinates are in Å from the O, the vacant site, the H or the middle of two H.", "film's_making": "The film is modelled by 8 cubic, periodic and stoichiometric cells of 162 atoms, with no surface and no hydrogen of their own. A learned potential cooled each from a melt, at 10 K/ps from 1,900 to 700 K, at no pressure. r²SCAN relaxed the cells to zero pressure, though a cube keeps a shear stress of about 1 GPa, and aged them: it put a vacancy (neutral, and +2) or a proton at each O, or a hydride beside each metal atom, relaxed, undid that and relaxed again, and kept any form that was over 0.04 eV lower with no O–O or metal–metal bond. A wider search can still find lower ones. A sputtered or ALD film isn't made so, and its structure may differ.", "known_errors": "At 34 sites r²SCAN's search was repeated with twice the effort and another seed. Of their 50 lowest barriers, 37 stayed within 0.05 eV. The rest moved by a median of 24%, and three several-fold, mostly as the defect began in another form. At the full cutoff and with opposite finite differences, 12 hops' r²SCAN prefactors moved by 0.08 of a decade (root mean square; 20%), but the harmonic approximation itself wasn't tested. Converged again in cells eight times as large, in r²SCAN at the lower cutoff, 61 barriers moved by 0.10 eV (root mean square; 12% of their mean), and most where the defect rearranges the film widely. Nine more had saddles whose filled level lay over r²SCAN's conduction edge or within 0.3 eV of it, and at least four of those ionised. Even with their electrons kept at the defect, the nine fell by 25% on average (17% in HSE06 at those structures), and two by over 75%. At the same structures, 31 r²SCAN barriers differed in VASP by 0.05 eV (root mean square; 6%). Against the RPA at the same structures, 36 barriers of defects with H were on average 12% lower in r²SCAN, and 7 to 8% in HSE06 and DD-PBE0, while HISS's scattered by 12%. For 24 of bare vacancies, the root mean square difference was 5% in HSE06 and DD-PBE0, 10% in r²SCAN and 14% in HISS. ", "lab_check": "We found no measured barrier or rate that is known to be this defect's, so these values are unchecked. Models of films' anneals and transistors' drift that were built on like calculations have missed their tests against measurements.", "cell": {"atoms": "Ga36 Zn36 O90", "side_Å": 12.64, "film's_density_g/cm³": 5.17}, "site": "cell 4, site 148 (Ga2Zn2), an O that was chosen at random, apart from its cell's others", "charges": [{"charge": "+2", "start": {"vacant_O_site_in_the_perfect_film": {"its_metals_(and_how_many_O_each_has)": "Ga at 1.85 Å (4 O), Ga at 1.89 Å (5 O), Zn at 2.12 Å (4 O), Zn at 2.25 Å (5 O)", "Bader_charge_e": -1.33, "electron's_potential_energy_over_the_mean_at_O_eV": -0.04}}, "search": "11 relaxations at neighbouring places, 19 NEBs and 25 saddles", "hops": [{"hop": "the vacancy moves", "saddles_on_the_way": 2, "at_the_highest": "a rearrangement on the way", "film's_change": {"furthest_move": "O by 1.82 Å", "move_over_0.5_Å": "5 O, 1 Ga and 1 Zn", "bonds_broken": "2 Ga–O and 3 Zn–O", "bonds_made": "1 Ga–O and 3 Zn–O"}, "saddle": {"its_unstable_mode_moves_most": "Ga", "moving_O's_metals": "Ga at 1.79 Å (4 O), Zn at 1.94 Å (4 O), Zn at 2.01 Å (4 O)", "atoms_within_3.5_Å_of_the_moving_O_xyz": "O 0.00 0.00 0.00; Ga -1.79 -0.11 0.02; Zn 1.74 0.73 0.49; Zn 0.64 -1.79 0.66; O 2.45 -1.06 0.91; O -2.32 0.58 1.74; O -2.28 -1.94 0.13; O 1.09 -2.59 -1.11; Ga 1.07 -1.49 -2.53; O 2.29 2.02 -0.86; O -2.91 0.39 -1.33; O -0.08 -2.40 2.30", "imaginary_wavenumber_cm⁻¹": 84}, "end": {"metals_about_the_emptied_site": "Ga2Zn"}, "end_over_the_start_eV": {"r²SCAN": -0.2, "HSE06": -0.29, "DD-PBE0": -0.34, "HISS": -0.43, "HSE06, relaxed": -0.29}, "barrier_eV": {"r²SCAN": 0.49, "HSE06": 0.42, "DD-PBE0": 0.39, "HISS": 0.28, "HSE06, relaxed": 0.43}, "barrier's_range_across_methods": {"eV": 0.21, "percent_of_their_mean": 53}, "zero-point_change_eV": 0.04, "other_saddles_that_slow_it": [{"over_r²SCAN's_highest_eV": {"r²SCAN": -0.09, "HSE06": -0.04, "DD-PBE0": -0.02, "HISS": 0.05}, "imaginary_wavenumber_cm⁻¹": 146, "zero-point_change_eV": 0.02, "prefactor_THz": {"100 °C": 2.4, "250 °C": 2.7, "400 °C": 2.9}}], "rates": {"100 °C": {"prefactor_THz": 3.5, "log10_of_the_rate_per_second": {"r²SCAN": 5.9, "HSE06": 6.7, "DD-PBE0": 7.1, "HISS": 7.8, "HSE06, relaxed": 6.7}, "range_in_decades": 2.0}, "250 °C": {"prefactor_THz": 4.7, "log10_of_the_rate_per_second": {"r²SCAN": 7.8, "HSE06": 8.4, "DD-PBE0": 8.6, "HISS": 9.2, "HSE06, relaxed": 8.3}, "range_in_decades": 1.3}, "400 °C": {"prefactor_THz": 5.3, "log10_of_the_rate_per_second": {"r²SCAN": 8.9, "HSE06": 9.3, "DD-PBE0": 9.5, "HISS": 9.9, "HSE06, relaxed": 9.3}, "range_in_decades": 1.0}}, "notes": ["Its rates count the other saddle given too, while the barrier and the prefactor beside them are those of r²SCAN's highest alone. A height over it is from single points at both saddles, as the search left them, with spin tested only at a narrow gap. Relaxed HSE06 takes HSE06's."]}, {"hop": "the vacancy moves", "saddles_on_the_way": 3, "film's_change": {"furthest_move": "O by 2.89 Å", "move_over_0.5_Å": "8 O, 2 Ga and 3 Zn", "bonds_broken": "4 Ga–O and 5 Zn–O", "bonds_made": "3 Ga–O and 9 Zn–O"}, "saddle": {"its_unstable_mode_moves_most": "O", "moving_O's_metals": "Zn at 1.91 Å (4 O), Zn at 1.91 Å (4 O), Zn at 1.96 Å (3 O)", "atoms_within_3.5_Å_of_the_moving_O_xyz": "O 0.00 0.00 0.00; Zn 1.50 -1.18 -0.05; Zn -0.29 1.79 0.60; Zn -1.46 -1.18 0.54; Ga -0.50 -0.71 -2.32; O -1.32 -1.89 -1.17; O 2.62 0.02 -1.24; O 0.42 2.95 -0.87; O -0.24 0.54 3.07; Zn 2.11 2.06 -1.06; O -0.01 0.96 -3.09; Zn 1.56 -0.02 2.91; O -2.29 -1.22 2.17; O 1.20 -1.95 -2.49; O -2.13 2.44 1.00", "imaginary_wavenumber_cm⁻¹": 81}, "end": {"metals_about_the_emptied_site": "Ga2Zn2"}, "end_over_the_start_eV": {"r²SCAN": -1.84, "HSE06": -1.92, "DD-PBE0": -1.91, "HISS": -1.84, "HSE06, relaxed": -1.94}, "barrier_eV": {"r²SCAN": 0.92, "HSE06": 0.92, "DD-PBE0": 0.93, "HISS": 0.92, "HSE06, relaxed": 0.92}, "barrier's_range_across_methods": {"eV": 0.02, "percent_of_their_mean": 2}, "zero-point_change_eV": 0.0, "rates": {"100 °C": {"prefactor_THz": 110.0, "log10_of_the_rate_per_second": {"r²SCAN": 1.7, "HSE06": 1.6, "DD-PBE0": 1.4, "HISS": 1.6, "HSE06, relaxed": 1.6}, "range_in_decades": 0.3}, "250 °C": {"prefactor_THz": 130.0, "log10_of_the_rate_per_second": {"r²SCAN": 5.3, "HSE06": 5.2, "DD-PBE0": 5.1, "HISS": 5.2, "HSE06, relaxed": 5.2}, "range_in_decades": 0.2}, "400 °C": {"prefactor_THz": 140.0, "log10_of_the_rate_per_second": {"r²SCAN": 7.3, "HSE06": 7.3, "DD-PBE0": 7.1, "HISS": 7.2, "HSE06, relaxed": 7.2}, "range_in_decades": 0.1}}}, {"hop": "the vacancy moves", "saddles_on_the_way": 4, "at_the_highest": "a rearrangement on the way", "film's_change": {"furthest_move": "O by 3.12 Å", "move_over_0.5_Å": "11 O, 2 Ga and 6 Zn", "bonds_broken": "2 Ga–O and 6 Zn–O", "bonds_made": "3 Ga–O and 9 Zn–O"}, "saddle": {"its_unstable_mode_moves_most": "O", "moving_O's_metals": "Zn at 1.90 Å (4 O), Zn at 1.90 Å (4 O), Zn at 1.91 Å (4 O)", "atoms_within_3.5_Å_of_the_moving_O_xyz": "O 0.00 0.00 0.00; Zn -0.51 1.28 -1.31; Zn -0.44 -0.24 1.83; Zn 1.90 -0.17 -0.02; O -0.09 -1.07 -2.41; Ga -0.90 -2.21 -1.29; O 0.38 -2.04 2.09; O 0.81 1.20 2.62; Zn 0.07 2.75 1.52; O -2.22 0.56 2.18; O 2.48 -2.11 -0.17; Zn 1.77 -0.65 -2.66; O -1.01 3.12 -0.06; O 2.88 0.51 -1.54; O -2.35 1.58 -1.83", "imaginary_wavenumber_cm⁻¹": 84}, "end": {"metals_about_the_emptied_site": "Zn4"}, "end_over_the_start_eV": {"r²SCAN": -0.23, "HSE06": -0.32, "DD-PBE0": -0.33, "HISS": -0.31, "HSE06, relaxed": -0.31}, "barrier_eV": {"r²SCAN": 1.01, "HSE06": 0.96, "DD-PBE0": 0.94, "HISS": 0.87, "HSE06, relaxed": 0.97}, "barrier's_range_across_methods": {"eV": 0.14, "percent_of_their_mean": 14}, "zero-point_change_eV": 0.01, "other_saddles_that_slow_it": [{"over_r²SCAN's_highest_eV": {"r²SCAN": -0.01, "HSE06": -0.01, "DD-PBE0": 0.02, "HISS": 0.15}, "imaginary_wavenumber_cm⁻¹": 62, "zero-point_change_eV": -0.03, "prefactor_THz": {"100 °C": 670.0, "250 °C": 720.0, "400 °C": 740.0}}], "rates": {"100 °C": {"prefactor_THz": 150.0, "log10_of_the_rate_per_second": {"r²SCAN": 0.5, "HSE06": 1.1, "DD-PBE0": 1.3, "HISS": 1.1, "HSE06, relaxed": 1.0}, "range_in_decades": 0.8}, "250 °C": {"prefactor_THz": 190.0, "log10_of_the_rate_per_second": {"r²SCAN": 4.5, "HSE06": 4.9, "DD-PBE0": 5.1, "HISS": 5.0, "HSE06, relaxed": 4.8}, "range_in_decades": 0.6}, "400 °C": {"prefactor_THz": 220.0, "log10_of_the_rate_per_second": {"r²SCAN": 6.7, "HSE06": 7.0, "DD-PBE0": 7.2, "HISS": 7.2, "HSE06, relaxed": 7.0}, "range_in_decades": 0.4}}, "notes": ["Its rates count the other saddle given too, while the barrier and the prefactor beside them are those of r²SCAN's highest alone. A height over it is from single points at both saddles, as the search left them, with spin tested only at a narrow gap. Relaxed HSE06 takes HSE06's."]}]}, {"charge": "0", "start": {"vacant_O_site_in_the_perfect_film": {"its_metals_(and_how_many_O_each_has)": "Ga at 1.85 Å (4 O), Ga at 1.89 Å (5 O), Zn at 2.12 Å (4 O), Zn at 2.25 Å (5 O)", "Bader_charge_e": -1.33, "electron's_potential_energy_over_the_mean_at_O_eV": -0.04}, "trapped_electrons": {"of_the_highest_filled_level": "Ga with 3 O has 16% (and gains 0.65 e), Ga with 3 O has 16% (and gains 0.60 e)", "closest_of_those_metals": "Ga–Ga at 2.49 Å, against 3.52 in the perfect film"}}, "search": "12 relaxations at neighbouring places, 20 NEBs and 20 saddles", "ionising": "It can give electrons to the conduction band. In r²SCAN the lowest such way found has its top 1.14 eV over the start. That is only an upper bound, and has no rate, since the band lies well over its true edge at this k-point. That way is lower than any hop that was found at this charge, so in r²SCAN it would probably ionise first.", "hops": [{"hop": "the vacancy moves", "saddles_on_the_way": 2, "film's_change": {"furthest_move": "O by 2.51 Å", "move_over_0.5_Å": "5 O, 2 Ga and 2 Zn", "bonds_broken": "1 Ga–O and 4 Zn–O", "bonds_made": "4 Ga–O and 4 Zn–O"}, "saddle": {"its_unstable_mode_moves_most": "Ga", "moving_O's_metals": "Ga at 1.84 Å (4 O), Ga at 1.99 Å (5 O), Zn at 2.01 Å (4 O)", "atoms_within_3.5_Å_of_the_moving_O_xyz": "O 0.00 0.00 0.00; Ga -1.74 0.55 -0.27; Ga 1.16 1.50 0.60; Zn 0.25 -1.99 0.11; O 2.26 0.91 -0.83; Ga 1.28 0.18 -2.27; O 0.51 1.24 2.47; O -0.47 0.09 -2.91; O -2.41 1.08 1.48; O -2.89 -0.94 -0.41; O -1.93 2.02 -1.28; O -0.91 -2.68 -1.38; O 0.42 3.13 0.18; O 2.04 -2.58 0.57; O -0.77 -2.99 1.50; Ga -1.25 1.80 2.70", "imaginary_wavenumber_cm⁻¹": 54}, "end": {"trapped_electrons": {"of_the_highest_filled_level": "Zn with 3 O has 13% (and gains 0.35 e), Zn with 3 O has 13% (and gains 0.41 e), Ga with 3 O has 12% (and gains 0.46 e)", "closest_of_those_metals": "Zn–Zn at 2.59 Å, against 3.22 in the perfect film"}, "metals_about_the_emptied_site": "GaZn3"}, "end_over_the_start_eV": {"r²SCAN": 0.08, "HSE06": 0.08, "DD-PBE0": 0.09, "HISS": 0.19, "HSE06, relaxed": 0.07}, "barrier_eV": {"r²SCAN": 1.52, "HSE06": 1.6, "DD-PBE0": 1.63, "HISS": 1.7, "HSE06, relaxed": 1.61}, "barrier's_range_across_methods": {"eV": 0.18, "percent_of_their_mean": 11}, "zero-point_change_eV": -0.02, "rates": {"100 °C": {"prefactor_THz": 27.0, "log10_of_the_rate_per_second": {"r²SCAN": -7.2, "HSE06": -8.2, "DD-PBE0": -8.6, "HISS": -9.6, "HSE06, relaxed": -8.3}, "range_in_decades": 2.4}, "250 °C": {"prefactor_THz": 26.0, "log10_of_the_rate_per_second": {"r²SCAN": -1.3, "HSE06": -2.0, "DD-PBE0": -2.3, "HISS": -3.0, "HSE06, relaxed": -2.1}, "range_in_decades": 1.7}, "400 °C": {"prefactor_THz": 26.0, "log10_of_the_rate_per_second": {"r²SCAN": 2.0, "HSE06": 1.4, "DD-PBE0": 1.2, "HISS": 0.7, "HSE06, relaxed": 1.4}, "range_in_decades": 1.3}}}]}], "note_on_the_runs": "A run of rough relaxations has up to four, with the time of all and the steps of the longest.", "run_times": ["rough r²SCAN relaxations of a search, in our DFT code, 6 runs (161 atoms): 302 to 793 s each on 4 vCPUs (AMD EPYC, Intel Xeon).", "rough r²SCAN bands, with their saddles and descents, in our DFT code, 38 runs (161 atoms): 275 to 4,118 s each on 4 vCPUs (AMD EPYC, Intel Xeon).", "rough r²SCAN bands, with their saddles and descents, in our DFT code (161 atoms): 210 s on 8 vCPUs (AMD EPYC).", "r²SCAN saddle search and single point, in our DFT code, 5 runs (161 atoms): 176 to 581 s each on 8 vCPUs (AMD EPYC, Intel Xeon).", "single points in HSE06, DD-PBE0, HISS, with the search for lower states, in our DFT code, 8 runs (161 atoms): 36 to 53 s each on one H100.", "HSE06 saddle search and single point, in our DFT code, 4 runs (161 atoms): 25 to 32 s each on one H100.", "r²SCAN relaxation and single point, in our DFT code, 4 runs (161 atoms): 169 to 335 s each on 8 vCPUs (AMD EPYC, Intel Xeon).", "HSE06 relaxation and single point, in our DFT code, 4 runs (161 atoms): 22 to 26 s each on one H100.", "the whole cell's rough r²SCAN force constants, by finite differences, in our DFT code, 8 runs (161 atoms): 149 to 182 s each on one H100.", "single points in r²SCAN, HSE06, DD-PBE0, HISS, with the search for lower states, in our DFT code, 4 runs (161 atoms): 39 to 56 s each on one H100."]}